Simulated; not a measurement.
{"material": "P6₃/mmc CaIn₂P₂(10-12) on I4/mmm Sr₂TiO₄(001)", "family": "junctions of semiconductors and insulators", "design": {"substrate": "Sr2TiO4", "film": "CaIn2P2", "fit": 1}, "method": "One abrupt interface between two stoichiometric slabs in vacuum, at 0 K, with the film strained to the substrate. Indices are on the axes of each space group's standard setting. Each crystal was relaxed beforehand in r²SCAN+rVV10 in VASP. The learned potential PET-MAD ranked its faces and endings, and with D3 chose the arrangement, and but for magnetic metals and some other magnets set the film's thinning and inner displacements and each slab's far face, which DFT holds as they are. r²SCAN+rVV10 in our DFT code (PAW, 480 eV, dipole correction) relaxed up to 6 Å on each side of the interface, and the same atoms of each slab alone, for up to three pairs of endings. The values are those of the pair with the highest work of separation less the cost of its two cuts, which is the potential's less what the bare slabs gain in DFT. Band edges are those of the unstrained bulk crystals in HSE06, plus any spin–orbit shift from r²SCAN in VASP, lined up by the atoms' potentials in each slab's middle, and followed to the interface along any field there.", "check_against_measurements": {"summary": "The valence offsets were compared with published measurements on 103 pairs, whatever face was measured, and the conduction offsets on 40, many of them derived from measured gaps. They were 0.91 and 0.93 eV off (root mean square). Half of the valence offsets were within 0.38 eV, but 19 missed by over 1 eV, and the worst by 3.9 eV. Sorted afterwards, those with a face that is said to be made neutral by a partly filled plane, or with a warning of a field, did no better than predicting no change, and those with a gap of over 6 eV were about 1.2 eV off. The work and the dipole are unchecked. About a fifth of the library was added after this comparison: most of its magnets, ordered alloys and semimetals, every crystal of over 24 atoms, and those with Pr, Nd or a noble gas.", "properties": {"valence offset": {"bar": "missed, with a mean error in a change of 0.92 eV, against a bar of 0.35 and 1.76 for predicting no change", "least_change_taken_as_resolved": "0.95 eV"}, "conduction offset": {"bar": "missed, with a mean error in a change of 0.70 eV, against a bar of 0.35 and 1.42 for predicting no change", "least_change_taken_as_resolved": "0.95 eV"}}}, "known_limit": "Our DFT code often warns that a k-mesh, which is shifted off Γ, lacks the crystal's symmetry. For 107 bulk crystals with that warning, the HSE06 gaps were within 0.1 eV of VASP's. Its effect on the slabs is untested.", "warnings": ["Nothing tests how far the two crystals would react in time, or whether this interface could be grown. Other faces, endings or oxygen contents can give very different values."], "caution": "Some of these results are doubtful; see the notes after them.", "substrate": {"formula": "Sr2TiO4", "space_group": "I4/mmm", "lattice_lengths_A": [3.881, 3.881, 12.579], "face": "(001)", "cells_in_the_ending": 1, "outer_planes_before_relaxing": "SrO, TiO₂ at 2.0 Å", "on_the_relaxed_bare_face": "each element's outermost atom lies at a depth of 0.0 Å for O, 0.2 Å for Sr and 1.9 Å for Ti", "hse06_gap_eV": 3.53, "r2scan_rvv10_gap_without_spin_orbit_coupling_eV": 2.43, "spin_orbit_coupling_included": true, "bare_ionisation_energy_eV": 4.86, "bare_electron_affinity_eV": 1.32}, "film": {"formula": "CaIn2P2", "space_group": "P6_3/mmc", "lattice_lengths_A": [4.036, 4.036, 17.422], "face": "(10-12)", "cells_in_the_ending": 1, "outer_planes_before_relaxing": "P, In at 0.7 Å, P at 1.3 Å, Ca₂In₂ at 1.7 Å (the cut goes through a plane of P₂, and leaves it partly filled, with P)", "on_the_relaxed_bare_face": "each element's outermost atom lies at a depth of 0.0 Å for P, 1.3 Å for In and 1.8 Å for Ca", "note": "The lattice lengths are the unstrained crystal's, and the bare levels the strained film's.", "hse06_gap_eV": 1.14, "r2scan_rvv10_gap_without_spin_orbit_coupling_eV": 0.86, "spin_orbit_coupling_included": true, "bare_ionisation_energy_eV": 4.68, "bare_electron_affinity_eV": 3.54}, "fit": "1 cell of CaIn₂P₂(10-12) on 5 of Sr₂TiO₄(001), with [1-210] along [010], in 75.3 Å² and 175 atoms; the film is strained by +3.4% and −3.8% in the plane and +0.2% along its normal", "values": {"valence_offset_eV": 3.54, "conduction_offset_eV": 1.14, "work_of_separation_J_per_m2": 1.09, "shortest_distance_across_A": 1.69, "interface_dipole_eV": 3.36, "alignment": "a broken gap (type III), with the lower conduction edge in Sr₂TiO₄ and the higher valence edge in CaIn₂P₂"}, "standard_errors": {"valence_offset_eV": 0.2, "conduction_offset_eV": 0.2, "interface_dipole_eV": 0.2}, "definitions": {"valence_offset_eV": "The film's valence edge less the substrate's.", "conduction_offset_eV": "The film's conduction edge less the substrate's.", "work_of_separation_J_per_m2": "The energy to part the interface into two relaxed slabs, with the film still strained.", "shortest_distance_across_A": "The shortest distance between an atom of the substrate and one of the film.", "interface_dipole_eV": "How far joining raises the film's levels against the substrate's, from where a common vacuum level puts them.", "standard_errors": "Rough allowances for tied endings, a field in a slab, charge in r²SCAN's bands or a semimetal's gap on the k-mesh. They aren't statistical, and leave out the method's own error."}, "search": ["the learned potential PET-MAD, with D3's dispersion, relaxed 32 placings of 2 pairs of endings, and has a work of separation of 1.11 J/m² for this one", "Sr₂TiO₄ ends, before relaxing and in one cell of its face, in SrO, TiO₂ at 2.0 Å", "CaIn₂P₂ ends, before relaxing and in one cell of its face, in P, In at 0.7 Å, P at 1.3 Å, Ca₂In₂ at 1.7 Å (the cut goes through a plane of P₂, and leaves it partly filled, with P)"], "other_endings": ["in the same DFT with CaIn₂P₂ ending in P, In at 0.4 Å, P at 1.1 Å, Ca₂In₂ at 1.5 Å (the cut goes through a plane of P₂, and leaves it partly filled, with P), which ranks 0.06 J/m² behind: valence offset +3.49 eV, conduction offset +1.10 eV, dipole +3.20 eV and work of separation 1.04 J/m², with a bare ionisation energy of 4.56 eV for CaIn₂P₂ and P–O nearest across (its joined cell's furthest atom, of P, moved 0.93 Å; less sure, for a field in a slab, charge in r²SCAN's own bands and states deep in a bare slab's gap)"], "bonding": "shortest distance across 1.69 Å (P–O, the film's atom first); contacts within 1.17 times their covalent radii and 0.7 Å of both atoms' shortest: P–O 1.3 per nm² at 1.69 Å, In–O 1.3 per nm² at 2.21 Å, Ca–O 1.3 per nm² at 2.50 Å, P–Sr 2.7 per nm² at 2.96–3.22 Å, In–Sr 4.0 per nm² at 3.49–3.93 Å, Ca–Sr 1.3 per nm² at 3.58 Å", "structure": {"cell_A": [[3.881, 0.0, 0.0], [0.0, 19.407, 0.0], [0.0, 0.0, 56.0]], "symbols": "O Sr Ti O O Sr O O Sr Ti O O Sr O O Sr Ti O O Sr O O Sr Ti O O Sr O O Sr Ti O O Sr O O Sr Ti O O Sr O O Sr Ti O O Sr O O Sr Ti O O Sr O O Sr Ti O O Sr O O Sr Ti O O Sr O O Sr Ti O O Sr O O Sr Ti O O Sr O O Sr Ti O O Sr O O Sr Ti O O Sr O O Sr Ti O O Sr O P In P In Ca Ca In P In P P In P In Ca Ca In P In P P In P In Ca Ca In P In P P In P In Ca Ca In P In P P In P In Ca Ca In P In P P In P In Ca Ca In P In P P In P In Ca Ca In P In P", "substrate_atoms": 105, "positions_from_the_learned_potential_A": [[3.87, 19.41, 7.49], [1.95, 1.95, 7.66], [0.0, 0.0, 9.43], [1.94, 0.0, 9.44], [3.88, 1.94, 9.44], [1.94, 1.94, 11.29], [3.88, 0.0, 11.44], [1.94, 1.94, 13.76], [0.0, 0.0, 13.92], [1.94, 1.94, 15.75], [0.0, 1.94, 15.75], [1.94, 0.0, 15.75], [0.0, 0.0, 17.58], [1.94, 1.94, 17.74], [0.03, 0.06, 20.05], [1.95, 1.99, 20.22], [0.01, 19.38, 21.9], [1.97, 0.01, 22.06], [0.02, 1.93, 22.11], [1.97, 1.89, 23.89], [0.02, 3.86, 24.12], [3.87, 3.88, 7.49], [1.95, 5.83, 7.66], [0.0, 3.89, 9.43], [1.94, 3.88, 9.44], [3.88, 5.82, 9.44], [1.94, 5.82, 11.29], [3.88, 3.88, 11.44], [1.94, 5.82, 13.76], [0.0, 3.88, 13.92], [1.94, 5.82, 15.75], [0.0, 5.82, 15.75], [1.94, 3.88, 15.75], [0.0, 3.88, 17.58], [1.94, 5.82, 17.74], [0.01, 3.88, 20.12], [1.94, 5.89, 20.25], [0.01, 3.89, 22.06], [1.95, 3.87, 22.1], [0.01, 5.82, 22.14], [1.94, 5.86, 23.85], [3.88, 7.81, 24.21], [3.87, 7.76, 7.49], [1.95, 9.71, 7.66], [0.0, 7.77, 9.43], [1.94, 7.76, 9.44], [3.88, 9.7, 9.44], [1.94, 9.71, 11.29], [3.88, 7.76, 11.44], [1.94, 9.7, 13.76], [0.0, 7.76, 13.92], [1.94, 9.7, 15.75], [0.0, 9.7, 15.75], [1.94, 7.76, 15.75], [0.0, 7.76, 17.58], [1.94, 9.7, 17.74], [0.0, 7.74, 20.16], [1.94, 9.74, 20.22], [0.0, 7.83, 22.14], [1.94, 7.77, 22.16], [3.88, 9.69, 22.13], [1.94, 9.85, 24.0], [3.87, 11.74, 23.96], [3.87, 11.64, 7.49], [1.95, 13.59, 7.66], [0.0, 11.65, 9.43], [1.94, 11.65, 9.44], [3.88, 13.59, 9.44], [1.94, 13.59, 11.29], [3.88, 11.64, 11.44], [1.94, 13.58, 13.76], [0.0, 11.64, 13.92], [1.94, 13.58, 15.75], [0.0, 13.58, 15.75], [1.94, 11.64, 15.75], [0.0, 11.64, 17.58], [1.94, 13.58, 17.74], [3.87, 11.56, 20.04], [1.93, 13.53, 20.17], [3.87, 11.65, 22.07], [1.93, 11.64, 22.04], [3.88, 13.57, 21.92], [1.9, 13.58, 23.93], [0.02, 15.48, 23.88], [3.87, 15.52, 7.49], [1.95, 17.47, 7.66], [0.0, 15.53, 9.43], [1.94, 15.53, 9.44], [3.88, 17.47, 9.44], [1.94, 17.47, 11.29], [3.88, 15.53, 11.44], [1.94, 17.47, 13.76], [0.0, 15.53, 13.92], [1.94, 17.47, 15.75], [0.0, 17.47, 15.75], [1.94, 15.53, 15.75], [0.0, 15.53, 17.58], [1.94, 17.47, 17.74], [0.0, 15.59, 20.0], [1.94, 17.35, 20.16], [3.86, 15.45, 22.0], [1.94, 15.5, 21.96], [0.0, 17.49, 22.02], [1.88, 17.28, 23.77], [0.14, 0.02, 24.07], [3.83, 4.97, 48.51], [3.82, 0.33, 47.19], [1.88, 18.07, 47.06], [3.84, 3.14, 46.83], [3.82, 15.94, 46.55], [1.89, 6.05, 46.7], [3.76, 9.59, 46.34], [1.88, 13.89, 46.24], [3.82, 12.4, 45.6], [1.89, 3.54, 45.12], [3.83, 7.44, 44.87], [1.88, 18.34, 44.39], [3.82, 16.75, 43.76], [1.9, 1.57, 43.45], [1.88, 14.54, 43.37], [3.83, 4.82, 43.39], [1.89, 8.13, 43.29], [3.82, 12.35, 42.95], [1.88, 10.76, 42.28], [3.84, 2.22, 41.87], [1.89, 6.11, 41.61], [3.82, 16.98, 41.19], [1.88, 15.37, 40.53], [3.84, 0.18, 40.18], [3.82, 13.19, 40.11], [1.9, 3.49, 40.12], [3.83, 6.81, 40.05], [1.88, 11.02, 39.69], [3.82, 9.41, 39.03], [1.9, 0.87, 38.62], [3.84, 4.77, 38.36], [1.88, 15.63, 37.94], [3.82, 14.02, 37.28], [1.9, 18.24, 36.93], [1.88, 11.85, 36.86], [3.84, 2.15, 36.87], [1.89, 5.46, 36.8], [3.82, 9.68, 36.44], [1.88, 8.07, 35.78], [3.84, 18.93, 35.37], [1.89, 3.42, 35.11], [3.82, 14.29, 34.69], [1.88, 12.68, 34.03], [3.84, 16.89, 33.68], [3.82, 10.5, 33.61], [1.9, 0.8, 33.62], [3.83, 4.11, 33.55], [1.88, 8.33, 33.19], [3.82, 6.72, 32.53], [1.9, 17.59, 32.12], [3.84, 2.08, 31.86], [1.88, 12.94, 31.44], [3.83, 11.39, 30.69], [1.86, 15.55, 30.46], [1.9, 9.25, 30.16], [3.83, 18.87, 30.46], [1.89, 2.87, 30.37], [3.84, 7.04, 29.94], [1.9, 5.47, 29.4], [3.8, 16.25, 28.89], [1.89, 0.81, 28.79], [0.02, 11.55, 27.89], [1.94, 9.92, 27.26], [3.15, 14.34, 27.12], [3.88, 7.87, 26.6], [1.84, 17.69, 27.35], [3.83, 1.4, 27.25], [1.93, 5.6, 26.82], [3.88, 4.01, 26.3], [3.69, 18.85, 25.6]], "relaxed_positions_A": [[3.87, 19.41, 7.49], [1.95, 1.95, 7.66], [0.0, 0.0, 9.43], [1.94, 0.0, 9.44], [3.88, 1.94, 9.44], [1.94, 1.94, 11.29], [3.88, 0.0, 11.44], [1.94, 1.94, 13.76], [0.0, 0.0, 13.92], [1.94, 1.94, 15.75], [0.0, 1.94, 15.75], [1.94, 0.0, 15.75], [0.0, 0.0, 17.58], [1.94, 1.94, 17.74], [0.0, 0.05, 20.03], [1.94, 1.99, 20.22], [-0.0, 19.38, 21.9], [1.94, 0.01, 22.02], [-0.0, 1.94, 22.08], [1.94, 1.89, 23.88], [-0.0, 3.85, 24.08], [3.87, 3.88, 7.49], [1.95, 5.83, 7.66], [0.0, 3.89, 9.43], [1.94, 3.88, 9.44], [3.88, 5.82, 9.44], [1.94, 5.82, 11.29], [3.88, 3.88, 11.44], [1.94, 5.82, 13.76], [0.0, 3.88, 13.92], [1.94, 5.82, 15.75], [0.0, 5.82, 15.75], [1.94, 3.88, 15.75], [0.0, 3.88, 17.58], [1.94, 5.82, 17.74], [-0.0, 3.89, 20.09], [1.94, 5.9, 20.25], [-0.0, 3.89, 22.05], [1.94, 3.88, 22.08], [-0.0, 5.82, 22.12], [1.94, 5.87, 23.85], [3.88, 7.81, 24.18], [3.87, 7.76, 7.49], [1.95, 9.71, 7.66], [0.0, 7.77, 9.43], [1.94, 7.76, 9.44], [3.88, 9.7, 9.44], [1.94, 9.71, 11.29], [3.88, 7.76, 11.44], [1.94, 9.7, 13.76], [0.0, 7.76, 13.92], [1.94, 9.7, 15.75], [0.0, 9.7, 15.75], [1.94, 7.76, 15.75], [0.0, 7.76, 17.58], [1.94, 9.7, 17.74], [-0.0, 7.74, 20.13], [1.93, 9.72, 20.23], [-0.0, 7.83, 22.15], [1.94, 7.78, 22.14], [3.88, 9.7, 22.11], [1.93, 9.85, 24.03], [3.87, 11.75, 23.94], [3.87, 11.64, 7.49], [1.95, 13.59, 7.66], [0.0, 11.65, 9.43], [1.94, 11.65, 9.44], [3.88, 13.59, 9.44], [1.94, 13.59, 11.29], [3.88, 11.64, 11.44], [1.94, 13.58, 13.76], [0.0, 11.64, 13.92], [1.94, 13.58, 15.75], [0.0, 13.58, 15.75], [1.94, 11.64, 15.75], [0.0, 11.64, 17.58], [1.94, 13.58, 17.74], [3.87, 11.57, 20.01], [1.93, 13.52, 20.17], [3.87, 11.65, 22.07], [1.93, 11.64, 22.02], [3.88, 13.57, 21.9], [1.89, 13.58, 23.95], [0.02, 15.49, 23.85], [3.87, 15.52, 7.49], [1.95, 17.47, 7.66], [0.0, 15.53, 9.43], [1.94, 15.53, 9.44], [3.88, 17.47, 9.44], [1.94, 17.47, 11.29], [3.88, 15.53, 11.44], [1.94, 17.47, 13.76], [0.0, 15.53, 13.92], [1.94, 17.47, 15.75], [0.0, 17.47, 15.75], [1.94, 15.53, 15.75], [0.0, 15.53, 17.58], [1.94, 17.47, 17.74], [0.01, 15.61, 19.97], [1.94, 17.37, 20.17], [3.87, 15.45, 21.98], [1.94, 15.49, 21.94], [-0.0, 17.5, 22.02], [1.93, 17.26, 23.79], [0.01, 0.09, 24.03], [3.86, 4.97, 48.5], [3.84, 0.33, 47.19], [1.9, 18.08, 47.05], [3.86, 3.14, 46.83], [3.85, 15.94, 46.55], [1.92, 6.05, 46.7], [3.79, 9.59, 46.34], [1.91, 13.89, 46.24], [3.85, 12.4, 45.6], [1.92, 3.54, 45.11], [3.85, 7.45, 44.87], [1.91, 18.35, 44.39], [3.85, 16.76, 43.75], [1.92, 1.58, 43.45], [1.91, 14.54, 43.37], [3.86, 4.82, 43.39], [1.91, 8.14, 43.29], [3.85, 12.35, 42.94], [1.91, 10.76, 42.28], [3.86, 2.22, 41.86], [1.92, 6.12, 41.6], [3.84, 16.98, 41.18], [1.9, 15.37, 40.53], [3.86, 0.18, 40.17], [3.84, 13.2, 40.1], [1.92, 3.5, 40.11], [3.86, 6.81, 40.04], [1.91, 11.03, 39.68], [3.85, 9.41, 39.03], [1.92, 0.88, 38.61], [3.86, 4.77, 38.35], [1.9, 15.64, 37.93], [3.84, 14.02, 37.28], [1.92, 18.24, 36.92], [1.9, 11.85, 36.85], [3.86, 2.15, 36.86], [1.92, 5.46, 36.79], [3.85, 9.68, 36.43], [1.91, 8.07, 35.78], [3.86, 18.94, 35.36], [1.92, 3.43, 35.1], [3.84, 14.29, 34.68], [1.9, 12.68, 34.03], [3.86, 16.9, 33.67], [3.84, 10.51, 33.6], [1.92, 0.81, 33.61], [3.86, 4.12, 33.54], [1.91, 8.34, 33.18], [3.85, 6.72, 32.53], [1.92, 17.59, 32.11], [3.86, 2.08, 31.85], [1.9, 12.94, 31.43], [3.85, 11.39, 30.69], [1.9, 15.57, 30.44], [1.91, 9.27, 30.17], [3.85, 18.85, 30.46], [1.92, 2.86, 30.38], [3.86, 7.05, 29.91], [1.92, 5.48, 29.41], [3.85, 16.26, 28.86], [1.91, 0.79, 28.78], [0.02, 11.57, 27.91], [1.94, 9.92, 27.25], [3.12, 14.33, 27.13], [3.87, 7.86, 26.68], [1.91, 17.68, 27.35], [3.85, 1.37, 27.25], [1.93, 5.56, 26.79], [3.87, 3.99, 26.29], [3.85, 18.83, 25.58]], "largest_force_eV_per_A": 0.072}, "notes_on_the_results": {"warnings": ["Alone, the slab of CaIn₂P₂ has states deep in its gap, as a face that isn't fully reconstructed does. Its bare levels, the dipole and the work may therefore be far from a real surface's, and so may the line-up where the crystals hardly bond.", "In r²SCAN's narrower gaps the two crystals' bands overlap, so charge that passes between them may make the offsets too small.", "Alone, the slab of CaIn₂P₂ has rearranged, moving an atom of In by 1.3 Å. Its bare levels are that slab's, and the work is measured against it."]}, "run_times": ["structure search with the learned potential PET-MAD and D3 (175 atoms): 297 s on 16 vCPUs (AMD EPYC).", "r²SCAN+rVV10 potentials and edges of a bulk crystal in our DFT code, 2 runs (7 to 10 atoms): 4 to 14 s each on 16 vCPUs (AMD EPYC, Intel Xeon).", "HSE06 band edges of a bulk crystal in our DFT code, 2 runs (7 to 10 atoms): 5 to 13 s each on 16 vCPUs (AMD EPYC, Intel Xeon).", "r²SCAN+rVV10 relaxation of a slab in our DFT code, 5 runs (70 to 175 atoms): 76 to 1,266 s each on 16 vCPUs (Intel Xeon).", "r²SCAN+rVV10 single point of a slab in our DFT code, 5 runs (70 to 175 atoms): 55 to 420 s each on 16 vCPUs (Intel Xeon)."]}